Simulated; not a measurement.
{"formula": "Rb2AuAsS4", "space_group": "P2_1/m", "property": "orbital make-up of the electronic states", "method": {"name": "r²SCAN+rVV10, with Löwdin's projections of the states", "program": "our DFT code", "known_error": "In our tests on 61 crystals, our DFT code and VASP agreed within 0.05 eV on a centre and 1 point on a share nine times in ten, but another choice of orbitals often changes a share by 10 to 60% of itself, and typically moves a centre by 0.1 eV, or by 0.3 for an early metal's d and 0.7 for a metal's p."}, "notes": ["Our DFT code projects the states on free atoms' orbitals, made orthogonal by Löwdin's method, and our own script averages over energy, so counts and shares are approximate.", "A shell's centre is the mean energy of the middle 80% of its filled states, over all its element's atoms, and its marks are the means around their 10% and 90% points. Its count includes its share of the bonds, so a formally empty shell has one too.", "Energies are from the valence-band top, and states are counted down to −12 eV, or −17 for Rb 4p, As 4s, As 4p and S 3p. A shell may have gaps between its marks, so its centre is a mean and needn't be a level. Weight in a distant band can pull a mark far out, and the centre too.", "The shares of the highest filled and the lowest empty state are means over any states that are degenerate with them. Those within 0.3 eV can differ, since a flatter band nearby can outweigh that state.", "The rest of the states lies in shells that aren't named, such as most elements' outer s, or in no orbital, as between the atoms. Most metals' empty p shells aren't projected on, so their neighbours' counts and shares take in part of that weight.", "These states are calculated without spin–orbit coupling, which would split Au 5d and Rb 4p.", "The remaining notes are on the crystal's structure and ground state.", "The gap in r²SCAN+rVV10 is typically 20 to 30% too narrow, by our tests."], "structure": {"cell": {"a": 6.648, "b": 6.938, "c": 9.746, "beta": 92.07}, "sites": [["Rb", "2e", 0.2024, 0.25, 0.5336], ["Rb", "2e", 0.5606, 0.25, 0.1675], ["Au", "2a", 0, 0, 0], ["As", "2e", 0.7295, 0.25, 0.7255], ["S", "2e", 0.4544, 0.25, 0.8321], ["S", "2e", 0.6978, 0.25, 0.5059], ["S", "4f", 0.0921, 0.0135, 0.2291]], "relaxed_in": "r²SCAN+rVV10", "starting_structure": "a guess, made by putting other elements into another crystal's structure, and relaxing or resizing it with learned potentials"}, "values": {"filled_shells": {"Rb 4p": {"electrons_per_atom": 6.0, "centre_eV": -10.26, "lower_mark_eV": -10.5, "upper_mark_eV": -10.0}, "Au 5d": {"electrons_per_atom": 9.6, "centre_eV": -3.1, "lower_mark_eV": -4.8, "upper_mark_eV": -1.7}, "As 4s": {"electrons_per_atom": 1.4, "centre_eV": -13.1, "lower_mark_eV": -15.6, "upper_mark_eV": -8.2}, "As 4p": {"electrons_per_atom": 2.8, "centre_eV": null, "lower_mark_eV": null, "upper_mark_eV": -3.4}, "S 3p": {"electrons_per_atom": 4.7, "centre_eV": -2.27, "lower_mark_eV": -5.8, "upper_mark_eV": -0.7}}, "shares_within_0.3_eV_of_the_valence_band_top_percent": {"S 3p": 80, "Au 5d": 17, "the rest": 2}, "shares_within_0.3_eV_of_the_conduction_band_bottom_percent": {"S 3p": 49, "As 4s": 22, "As 4p": 4, "Au 5d": 1, "the rest": 25}, "shares_of_the_highest_filled_state_percent": {"S 3p": 82, "Au 5d": 16, "the rest": 2}, "shares_of_the_lowest_empty_state_percent": {"S 3p": 49, "As 4s": 23, "As 4p": 3, "the rest": 25}}, "ground_state": {"method": "r²SCAN+rVV10", "program": "our DFT code", "energy_above_hull_meV_per_atom": 0, "magnetic_order": "none"}, "notes_on_the_results": {"notes": ["Part of As 4p lies far down, among the s bands, which pull its lower mark down to −12.9 eV, and can pull its centre too, which comes out at −6.96 eV, so neither is given as a value.", "The highest energy at which Rb 4p holds most of the states is −9.93 eV, and the next band begins 0.80 eV above that."]}, "run_times": {"this_property": ["Our DFT code, r²SCAN+rVV10 single point with density of states (16 atoms, 48 k-points, 432-point k-mesh for the density of states): 73 s on 16 vCPUs (Intel Xeon)."]}}